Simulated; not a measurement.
{"property": "binding of a point defect to a dislocation", "host": "Au", "host_structure": "fcc", "dislocation": "1/2⟨110⟩ 60° dislocation", "burgers_vector": "1/2⟨110⟩, 2.89 Å long", "line": "⟨110⟩", "glide_plane": "{111}", "defect": "S in place of Au", "series": ["Substitutes for Au, and its vacancy, at the 1/2⟨110⟩ 60° dislocation in Au, by defect", "S in place of Au at the dislocations of Au, by dislocation", "Substitutional S at the 1/2⟨110⟩ 60° dislocation in fcc elements, by host"], "definition": "The defect's energy in the perfect crystal less that at its best place found at the core, each over the same cell without it, so that a positive value means attraction. The defect is defined by the atoms added and removed, and may take any shape.", "cell": "A periodic cell of 630 atoms, 8.7 Å long along the line, has two straight dislocations of opposite sign. Each lies 22 Å from the nearest other, and the cell was strained to cancel its mean normal stresses across the line, which leaves shear stresses of up to 0.6 GPa. Like dislocations repeat every 44 Å on a glide plane, which makes a split or spread core narrower than a lone one. One dislocation takes the defect.", "method": "Plane-wave PAW DFT in our DFT code, at 0 K, with no vibrations or spin–orbit coupling. Every run has a cutoff of 330 eV (the middle of its fade, and below the program's default for many elements), with our DFT code's larger frozen core for Au, and Gaussian smearing of 0.25 eV. PBEsol relaxed the structures, at its own lattice. The values in r²SCAN and RPBE are single points on those, scaled to each one's own volume. Each supercell's energy follows our DFT code's search for lower electronic states, magnetic ones included. The reference is a perfect supercell of 243 atoms with the same length along the line. Forces are under 0.02 eV/Å, with the atoms over 12 Å across the line from the defect held, on a 1×1×2 k-mesh that is shifted by a quarter step. Half-shifted meshes of 2×2×7 and 3×3×7 in the two cells, run from the same moments with no new search, change PBEsol's binding by -0.04 eV, which is added to each method's value. They also decide between places within 0.08 eV.", "search": "At the core the learned potential PET-MAD made 41 relaxations, from unlike sites and from random leaps. DFT relaxed 4 structures: the lowest of those and some sites picked for their strain or bonding. The perfect crystal was searched likewise, with 2 in DFT.", "known_errors": "This kind of calculation narrowly missed its check against measurements. r²SCAN gave 9 of 13 bindings within a factor of 1.5 (median error 18%), while H in Al, N in Fe, O in Ta and Ag in Al were 36 to 70% too weak. Differences between like cases had 13 of 16 signs right, but a median error of 53%, where 50% was allowed. That covers only the hosts Al, Fe, Ni, Cu, Ag, Ta and W. In a test with embedded-atom potentials, this cell bound a vacancy 15% more strongly in Al and 26% more strongly in Cu than a cell over twice as wide. In 5 DFT repeats, a line at least half as long again changed the binding by 0.015 eV (3%) on average. In 11 random cases, a search twice as wide and from another seed changed none by over 0.03 eV (3%). On nine bindings in Al, Cu, Mo and W, eight of them in smaller cells, r²SCAN in VASP differed by 0.012 eV (2%) on average, and by at most 0.035 eV (9%). On 27 in Al, Nb and Ta it differed by 0.029 eV (4%) on average, and most for Fe, whose moments differed too: by 0.12 eV (14%) in Ta, and by 0.23 eV in Nb, where our DFT code found no binding. In 58 tests of r²SCAN, PBEsol and RPBE on small cells, these settings gave forces within 0.5% of those at 600 eV with the default cores.", "doubts": ["Some of these results are doubtful; see the notes after them."], "binding_energy_eV": {"PBEsol": 0.27, "r²SCAN": 0.34, "RPBE": 0.29}, "agreement": "All find attraction. They span 0.07 eV, or 23% of their mean size.", "by_place": {"about": "PBEsol's binding at each unlike place that it relaxed, on the relaxations' mesh, plus the finer meshes' change of the best place's binding. So the other rows can be 0.1 eV off.", "columns": ["x from the core's middle (Å)", "y", "the clean site's volume (% over the crystal's)", "nearest atoms", "binding (eV)"], "rows": [[-3.2, 2.7, 4.7, "4 Au at 2.46–2.80 Å", 0.27], [-3.2, 0.2, -1.3, "8 Au at 2.48–2.98 Å", 0.26], [-5.6, 0.2, -1.2, "8 Au at 2.47–2.99 Å", 0.25], [-15.3, 0.6, -0.1, "9 Au at 2.54–3.11 Å", 0.07, "between the dislocations"]]}, "structures_in_PBEsol": {"about": "Of the main states. Atoms are given in Å from the guest, with z along the line, and at the core y normal to {111}. The crystal's nearest neighbours are 2.89 Å apart. A Löwdin charge depends on its basis, and suits only a comparison of the two places.", "clean_core": {"atoms_unlike_the_crystal's_by_common_neighbour_analysis_in_2.89_ang_of_line": {"hcp": 7, "other": 5}}, "at_the_core": {"ang_from_the_core's_middle": 4.2, "side": "away from the extra half-plane (stretched)", "clean_site's_Voronoi_volume_percent_over_the_crystal's": 4.7, "nearest_atoms": "4 Au at 2.46–2.80 Å", "ang_off_its_site": 0.62, "host_atoms_that_moved_over_0.3_bonds": 0, "Lowdin_charge_e": -0.52, "moment_added_to_the_cell_muB": 0.0, "atoms": ["S 0.00 0.00 0.00", "Au 1.81 1.67 -0.08", "Au -1.10 1.69 1.45", "Au -1.05 1.64 -1.56", "Au -0.07 -0.61 2.73", "Au 2.73 -0.61 1.30", "Au -0.06 -0.62 -3.05", "Au 2.70 -0.60 -1.64", "Au -0.28 -2.97 1.24", "Au -2.89 -0.59 1.35", "Au -2.86 -0.59 -1.56", "Au -0.28 -2.96 -1.60", "Au 2.10 -2.97 -0.21", "Au 1.66 1.68 2.81", "Au 1.65 1.67 -2.97", "Au -2.64 -2.98 -0.15", "Au -3.64 1.74 -0.06", "Au 0.72 3.92 -1.44", "Au 0.72 3.93 1.42"]}, "in_the_perfect_crystal": {"nearest_atoms": "9 Au at 2.54–3.04 Å", "ang_off_its_site": 0.49, "host_atoms_that_moved_over_0.3_bonds": 0, "Lowdin_charge_e": -0.54, "moment_added_to_the_cell_muB": 0.0, "atoms": ["S 0.00 0.00 0.00", "Au -2.07 0.05 -1.48", "Au -2.05 0.06 1.52", "Au -1.16 -2.36 0.02", "Au -0.33 2.40 -1.43", "Au -0.33 2.40 1.46", "Au 0.51 0.03 -2.86", "Au 0.50 0.03 2.91", "Au 1.33 -2.31 -1.42", "Au 1.33 -2.31 1.46", "Au 2.15 2.37 0.01", "Au 2.97 0.04 -1.41", "Au 2.97 0.04 1.44", "Au -2.87 2.41 0.02", "Au -1.17 -2.33 -2.87", "Au -1.18 -2.33 2.91", "Au 2.15 2.39 -2.87", "Au 2.15 2.39 2.90"]}}, "notes_on_the_results": {"doubts": ["The other methods borrow the main one's correction for the k-mesh. For this guest their difference from it changes between perfect supercells, so their bindings may be a tenth or more off."]}, "run_times": ["PBEsol relaxation of the host alone in the dipole's cell, with a search for lower electronic states, in our DFT code (630 atoms): 240 s on one H200.", "a search of a defect's sites and shapes, with the learned potential PET-MAD, 2 runs (243 to 630 atoms): 105 to 123 s each on 16 vCPUs (AMD EPYC, Intel Xeon).", "PBEsol relaxation of the defect in the dipole's cell, with a search for lower electronic states, in our DFT code, 4 runs (630 atoms): 157 to 174 s each on one H100.", "PBEsol single point of the host alone in the dipole's cell, on a finer mesh, in our DFT code (630 atoms): 78 s on one H200.", "PBEsol single point of the defect in the dipole's cell, on a finer mesh, in our DFT code, 3 runs (630 atoms): 155 to 156 s each on one H100.", "r²SCAN single point of the defect in the dipole's cell, with a search for lower electronic states, in our DFT code (630 atoms): 222 s on one H100.", "r²SCAN single point of the host alone in the dipole's cell, with a search for lower electronic states, in our DFT code (630 atoms): 214 s on one H100.", "RPBE single point of the defect in the dipole's cell, with a search for lower electronic states, in our DFT code (630 atoms): 134 s on one H100.", "RPBE single point of the host alone in the dipole's cell, with a search for lower electronic states, in our DFT code (630 atoms): 135 s on one H100.", "PBEsol relaxation of the host alone in the perfect supercell, with a search for lower electronic states, in our DFT code (243 atoms): 644 s on 16 vCPUs (AMD EPYC).", "PBEsol relaxation of the defect in the perfect supercell, with a search for lower electronic states, in our DFT code, 2 runs (243 atoms): 29 to 31 s each on one H100.", "PBEsol single point of the host alone in the perfect supercell, on a finer mesh, in our DFT code (243 atoms): 26 s on one H100.", "PBEsol single point of the defect in the perfect supercell, on a finer mesh, in our DFT code (243 atoms): 26 s on one H100.", "r²SCAN single point of the defect in the perfect supercell, with a search for lower electronic states, in our DFT code (243 atoms): 32 s on one H100.", "r²SCAN single point of the host alone in the perfect supercell, with a search for lower electronic states, in our DFT code (243 atoms): 846 s on 16 vCPUs (AMD EPYC).", "RPBE single point of the defect in the perfect supercell, with a search for lower electronic states, in our DFT code (243 atoms): 22 s on one H100.", "RPBE single point of the host alone in the perfect supercell, with a search for lower electronic states, in our DFT code (243 atoms): 603 s on 16 vCPUs (AMD EPYC)."]}